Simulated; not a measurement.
{"formula": "Hf4RhPd3", "space_group": "Pm", "property": "Bader charges", "method": {"name": "r²SCAN, with Bader's analysis of the density", "program": "our DFT code", "known_error": "In our tests on over 100 crystals, our DFT code's and VASP's mean charges of an element differed by 0.01 e in the median, and by about 0.3 e at most, in perchlorates, where our DFT code's match a calculation with all the electrons."}, "notes": ["A Bader charge is not an oxidation state: in a salt it's usually smaller, and in an alloy it also counts how the atoms share the space.", "Our own script averages the atoms' charges, and gives any maximum of the density on a bond between two like atoms of a non-metal or metalloid to those atoms.", "Electrons between the atoms, as in an electride, count as an atom's unless the density has a maximum there.", "The values leave out spin–orbit coupling."], "values": {"mean_charges_e": {"Hf": 1.64, "Rh": -1.79, "Pd": -1.59}, "mean_basin_volumes_Å3": {"Hf": 14.3, "Rh": 22.8, "Pd": 22.1}}, "structure": {"cell": {"a": 5.402, "b": 4.404, "c": 6.147, "beta": 90.31}, "sites": [["Hf", "1a", 0, 0, 0], ["Hf", "1a", 0.2268, 0, 0.5027], ["Hf", "1b", 0.5119, 0.5, 0.1467], ["Hf", "1b", 0.7109, 0.5, 0.6598], ["Rh", "1a", 0.5239, 0, 0.8749], ["Pd", "1a", 0.7087, 0, 0.3768], ["Pd", "1b", 0.0236, 0.5, 0.2873], ["Pd", "1b", 0.1995, 0.5, 0.7805]], "relaxed_in": "r²SCAN", "starting_structure": "a guess, made by putting other elements into another crystal's structure, and relaxing or resizing it with learned potentials"}, "ground_state": {"method": "r²SCAN", "program": "our DFT code", "energy_above_hull_meV_per_atom": 14, "magnetic_order": "none"}, "run_times": {"this_property": ["Our DFT code, r²SCAN single point with Bader charges (8 atoms, 576 k-points): 30 s on 16 vCPUs (AMD EPYC)."]}}